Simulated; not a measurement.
{"reaction": "CoH(PF3)4 + HCl → CoCl(PF3)4 + H2", "what": "Protolysis in the gas: the Cl of HCl takes the place of H on Co, and that leaves with its H.", "about": "One reaction of two uncharged molecules in the gas. The first is a precursor for atomic layer or chemical vapour deposition, a fragment of one or the product of its earlier exchanges, and the other a co-reactant, etchant, by-product or radical that it may meet. Such reactions run where doses overlap, and are only analogues of those on a surface. The reaction was listed by rule, so the same pair may react faster in another way, and its molecules may never have been made. Each is taken as a monomer, though some, such as BH3 and many of Al's, dimerise. Formulas show which atoms are joined, and no multiple bonds.", "method": {"program": "PySCF 2.15.1, in Gaussian basis sets with density fitting. Elements beyond Kr have scalar-relativistic core potentials, and lighter ones no relativity.", "search": "The learned potential OrbMol-v2 searched each molecule's shapes, conformers and spins. It sought the path from random guesses with the bonds half made, and by drawing the free molecules together, and followed each saddle down on both sides. Isomers of one complex are taken to interconvert freely.", "structures": "The lowest few forms of each molecule and the lowest path's saddles were relaxed in ωB97X-D3(BJ), in def2-TZVP with def2-SVP on C and H. So were that path's intermediates, and the reactants' complex and the deepest one where the potential binds them by over 34 kJ/mol, in one whole spin. That functional also gave the harmonic vibrations (by finite differences), the dipoles, the Mayer bond orders and the Hirshfeld charges, whose free atoms are spherical, spin-restricted Hartree–Fock ones.", "energies": "Single points on those structures in def2-TZVPD, with no counterpoise correction. ωB97M-V is the main method, and each molecule has the spin that is lowest in it. Open shells are unrestricted, and so is a singlet saddle, pair's complex or molecule with a partly filled d shell, where ωB97X-D3(BJ) finds that lower. Those states were tested for stability only in that functional, from which the others start. The d⁰ molecules of Cr, Ru and Os were tested too, unless a doubt says otherwise, but are taken as open shells only where all four functionals prefer that by 8 kJ/mol or more, since exact exchange favours it. Other singlet molecules are restricted and untested. r²SCAN has no exact exchange, and usually puts barriers too low. Spin–orbit coupling is left out, but for the levels of free O, OH and halogen atoms, which are from separate first-order PBE0 runs in our DFT code.", "thermal_terms": "Ideal gases at 1 bar, of rigid rotors with unscaled harmonic vibrations, each in one conformer. The entropy of modes under about 100 cm⁻¹ is damped by Grimme's formula. All the methods share these terms."}, "known_errors": ["Against measurements on small molecules, ωB97M-V missed three of our five marks. Its reaction enthalpies are off by 7 kJ/mol on average (8%) in 27 cases with no transition metal, which passed, and by 20 (24%) in 14 with one, which missed. Its 16 rates of abstraction are off threefold on average, which passed. Its 12 other rates are off twentyfold, and their changes between like cases by 106%, which missed. The worst are its only two of transition metals: Ti(NMe2)4 with NH3 is ten million times too slow, for no known reason, and Fe(CO)4 with H2, which changes spin, 20,000 times too fast. Its 20 activation energies are off by 7 kJ/mol (42%), which missed. In that order CCSD(T), which lacks that Ti case, is off by 6%, 16%, elevenfold, eightfold and 21%. Four more cases have no calculated rate. Nearly all the rates are of silanes and germanes, and none is of Mo, W, Ru, Rh or Ir, nor of an exchange between centres, a silylation, an addition to an oxo or a transfer of O.", "In 47 random cases with a rate, most of them small, a separate search from other random starts gave one over ten times higher in 1 (2%), by 300,000 times, and over ten times lower in 2.", "DFT refines only the potential's lowest saddle for a stage, unless that fails. "], "molecules": {"CoH(PF3)4": {"spin": "singlet", "reacting_bonds": ["Co–H 1.48 Å, order 0.64"], "charges_e": ["Co -0.29"], "dipole_D": 0.28, "symmetry_number": 3}, "HCl": {"spin": "singlet", "reacting_bonds": ["H–Cl 1.28 Å, order 0.99"], "dipole_D": 1.26, "symmetry_number": 1}, "CoCl(PF3)4": {"spin": "singlet", "reacting_bonds": ["Co–Cl 2.24 Å, order 0.80"], "charges_e": ["Co -0.25"], "dipole_D": 2.73, "symmetry_number": 3}, "H2": {"spin": "singlet", "reacting_bonds": ["H–H 0.76 Å, order 1.00"], "dipole_D": 0.0, "symmetry_number": 2}}, "reaction_enthalpy_at_298_K_kJ_mol": {"ωB97M-V": 6.1, "PW6B95-D3(BJ)": -2.6, "PBE0-D3(BJ)": 11.8, "r²SCAN-D4": 8.8, "range": "14.4 kJ/mol, of values near zero", "signs": "differ"}, "of_which_zero_point_kJ_mol": -7.8, "reaction_entropy_at_298_K_J_mol_K": -29.6, "ωB97M-V_reaction_free_energy_at_1_bar_kJ_mol": {"100 °C": 17.1, "200 °C": 19.7, "300 °C": 22.1, "400 °C": 24.4}, "paths": [{"whole_spin": "singlet", "tries": 128, "path": "The lowest found, which DFT didn't confirm whole, so it has no rate. A lower one may exist.", "stages": [{"no_saddle_in_DFT": "The potential has one between the reactants' complex and an intermediate. Its run crashed, or ran out of time or memory."}, {"no_saddle_in_DFT": "The potential has one between an intermediate and the products' complex. Its run crashed, or ran out of time or memory."}], "lowest_complexes_found": [{"what": "the products' complex", "enthalpy_over_the_free_reactants_at_298_K_kJ_mol": {"ωB97M-V": 22.2, "PW6B95-D3(BJ)": 11.6, "PBE0-D3(BJ)": 23.0, "r²SCAN-D4": 19.1, "range": "11.4 kJ/mol, 60% of their mean size", "signs": "agree"}, "entropy_at_298_K_J_mol_K": -98.2, "parting": ["Co–H 3.86 Å, order 0.00", "H–Cl 2.92 Å, order 0.00"], "forming": ["Co–Cl 2.26 Å, order 0.70", "H–H 0.76 Å, order 0.96"], "other_bonds_between_the_two": ["P–Cl 2.80 Å, order 0.16", "P–Cl 2.80 Å, order 0.16"], "charge_on_the_first_reactants_atoms_e": 0.2}]}], "run_times": ["search over shapes, conformers and spins, with the learned potential OrbMol-v2, 4 runs (2 to 18 atoms): 10 to 55 s each on 4 vCPUs (AMD EPYC, Intel Xeon).", "ωB97X-D3(BJ) relaxations and vibrations, and single points in four functionals, in PySCF, 2 runs (18 atoms): 4,835 to 17,540 s each on 32 vCPUs (AMD EPYC, Intel Xeon).", "ωB97X-D3(BJ) relaxations and vibrations, and single points in four functionals, in PySCF, 2 runs (2 atoms): 8 s each on 4 vCPUs (AMD EPYC).", "search for a reaction's path, with the learned potential OrbMol-v2, 2 runs (20 atoms): 654 to 674 s each on 16 vCPUs (AMD EPYC).", "a saddle search in PySCF, with no result as it passed its time limit, 2 runs: 60,004 s each on 32 vCPUs (AMD EPYC, Intel Xeon).", "a saddle search in PySCF, with no result as it passed its time limit, 2 runs: 60,004 s each on 60 vCPUs (AMD EPYC, Intel Xeon).", "ωB97X-D3(BJ) relaxation of a complex, its vibrations, and single points in four functionals, in PySCF (20 atoms): 25,047 s on 32 vCPUs (AMD EPYC)."]}